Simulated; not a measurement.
{"material": "I-43d Y₂C₃(110) on R-3m CsICl₂(12-32)", "family": "metals on semiconductors and insulators", "design": {"substrate": "CsICl2", "film": "Y2C3", "fit": 1}, "method": "Our DFT code. r²SCAN+rVV10 with PAW at 480 eV and a dipole correction, on two stoichiometric slabs that meet at one interface, in vacuum. A metal's slab is about 12 Å thick, and another's about 18 to 22 Å, or less in the densest crystals. The learned potential PET-MAD, with D3, thins the strained film, relaxes each slab's far face, and searches the placings of a few stored endings. It moves a magnetic metal, and some other magnets, only as a whole, and those thin as a usual metal does. For up to three pairs of endings, DFT then relaxes up to 6 Å on each side of the interface, with the rest of the film rigid, and the same atoms of each slab alone. The values are those of the pair with the highest work of separation less the cost of its two cuts, which is the potential's less what the bare slabs gain in DFT. Band edges are the unstrained bulk crystals' in HSE06, plus spin–orbit shifts from r²SCAN in VASP where an element is as heavy as Cu (in a magnet, only with Se, Br, Te or I). They are lined up by the atoms' potentials in each slab's middle, and followed to the interface along any field there. Where a metal's carriers enter r²SCAN's own bands, they are read just behind the relaxed atoms. The crystals were relaxed once beforehand in VASP's r²SCAN+rVV10, and PET-MAD ranked their faces.", "check_against_measurements": {"summary": "The barriers were compared with published measurements on 249 pairs, whatever face was measured and with a pair's two barriers related by its measured gap, and were 0.45 eV off for electrons and 0.53 for holes (root mean square), with the largest misses on wide gaps. Their differences between two substrates under one metal beat predicting none, though for electrons only narrowly without the gaps of over 5 eV, but those between two metals on one substrate didn't: they were 0.44 eV off against 0.38, though 70% of those measured at 0.2 eV or more had the right sign. The works were compared with those of 62 pairs, mostly from liquid drops on ceramics or glass and then raised by 28% (the median by which the solid metals' calculated surface energies exceed their liquids' measured surface tensions), and were 0.76 J/m² too high on average, most of all on nitrides, SiC and diamond, and their differences were worse than predicting none (1.04 against 0.54 J/m²). The dipole is unchecked. Where two metals' barriers were calculated to differ by 0.65 eV or more, the measured difference was typically a third of that, so a ranking of metals is the calculation's, and may not hold in real contacts. The 25 electron barriers that were calculated at 0.6 eV or less, with 1.5 eV or more for holes, were 0.5 eV too low on average. About a fifth of the library was added after this comparison: most of its magnets, ordered alloys and semimetals, every crystal of over 24 atoms, and those with Pr, Nd or a noble gas. Eleven electron barriers with those metals, seven of them Cr's, were then 0.77 eV off, or 0.43 without Cr on BN, which was 2.2 eV too low. Three more were stopped unfinished.", "properties": {"electron barrier": {"bar": "missed, with an error in a change of substrate of 0.63 eV, against a bar of 0.40 and 1.31 for predicting no change", "least_change_taken_as_resolved": "0.65 eV"}, "hole barrier": {"bar": "missed, with an error in a change of substrate of 0.80 eV, against a bar of 0.40 and 1.71 for predicting no change", "least_change_taken_as_resolved": "0.8 eV"}}, "failed": {"a barrier's change between two metals on one substrate": "an error of 0.44 eV, against a bar of 0.40 and 0.38 for predicting no change", "work of separation": "an error in a change of 1.04 J/m², against a bar of 0.45 and 0.54 for predicting no change"}}, "known_limit": "Against measurements of liquid metals on crystals with a gap, this method's works of separation did worse than predicting no change. They are those of ideal, clean faces, and can be many times the measured ones, above all on diamond, SiC and nitrides.", "no_result": "In the learned potential PET-MAD the two crystals' atoms mix at once, so the search found no abrupt interface.", "run_times": ["HSE06 band edges of a bulk crystal in our DFT code (4 atoms): 6 s on 16 vCPUs (AMD EPYC).", "r²SCAN+rVV10 potentials and edges of a bulk crystal in our DFT code (4 atoms): 6 s on 16 vCPUs (Intel Xeon)."]}